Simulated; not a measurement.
{"title": "Ordered monolayers of R–SO₃H (R = dodecyl) on bare Co(0001)", "method": "Plane-wave PAW DFT in VASP 6.6.1, at 0 K with no vibrations. rev-vdW-DF2 relaxed the structures, and r²SCAN+rVV10, optB88-vdW and BEEF-vdW are single points on those. The three vdW-DFs use VASP's recommended PAW datasets at 500 eV, and r²SCAN+rVV10 harder ones at 600 eV. The single points have real-space projectors, a dipole correction and on a metal a finer mesh of k-points than the relaxations. Smearing is Gaussian, of 0.15 eV on a metal and otherwise 0.03, and energies are extrapolated to none. At each density, rigid molecules with extended chains were packed from random starts, the learned potential PET-MAD-S with D3 relaxed and varied the best of those, and DFT relaxed the lowest few. The free molecule is the lowest of up to four conformers, with its chain extended. The face is a ferromagnet, with collinear spins.", "known_errors": "This kind of calculation missed our marks against measured monolayers, each of which was compared at its measured density, or else at the one with the lowest energy per molecule. For 33 layers the change of work function was off by 0.5 to 0.6 eV (69 to 87%, by the functional), mostly too negative, which is about as poor as guessing one value. Only 8 of those were measured from a clean face, and there rev-vdW-DF2 was off by 0.4 eV (56%). The tilts of 22 were off by 23° (109%), mostly too large. The thicknesses of 13 were off by 18%, and the densities of 18 by 19%, both mostly too small. The energies are unchecked. A second, harder search of 55 random layers found a packing over 0.1 eV lower for 3 of them, by up to 0.3 eV (16%). It moved their changes of work function, which depend strongly on the packing, by about 0.14 eV (12%) on average, and by up to 1.6 eV. Finer k-points moved 16 layers' energies by at most 0.02 eV (0.3% on average). The layer is a perfect crystal with at most three molecules in its cell, on a flat face. So small a cell can space the heads unevenly, which overstates a layer's crowding. A real layer has disordered chains, domains and pinholes, and may rebuild the face, as thiolates do on Cu, Ag and Au by binding adatoms. The search started from the stated form of the head, with acidic protons free to move, so another form may be lower. No barrier to forming the layer, or to its falling apart, was calculated. The energies leave out the entropy that a gas loses on binding, and any solvent, so they don't by themselves say which density forms. ", "face": {"name": "bare Co(0001)", "made": "The slab was cut from the bulk crystal, with 4 atomic layers. The lowest 2 are held at the bulk's places. It keeps the lattice constants of r²SCAN+rVV10, and was relaxed again in each layer's own cell."}, "molecule": {"formula": "C₁₂H₂₆O₃S", "smiles": "OS(=O)(=O)CCCCCCCCCCCC", "R": "dodecyl"}, "equation": "R–SO₃H → RSO₃* + ½ H₂", "notation": "* marks what is on the face, and a negative energy is downhill from the clean face and the gas. A tilt is from the face's normal, and the thickness runs from the clean face's highest atom to each molecule's highest, both other than H, and is averaged over the cell's molecules. The change of work function is that of the vacuum level over the face, against that under the slab. The change of moment is the whole cell's spin less the clean slab's, and is uncertain by about 0.2 μB, a third of a thiolate's.", "layers": [{"molecules_per_nm²": 4.76, "area_per_molecule_Å²": 21.0, "molecules_in_the_cell": 1, "k_points": "8×10, and 6×7 in r²SCAN+rVV10", "energy_of_the_equation_per_molecule_eV": {"rev-vdW-DF2": -2.19, "r²SCAN+rVV10": -2.33, "optB88-vdW": -2.75, "BEEF-vdW": -1.48}, "energy_per_area_in_rev-vdW-DF2_eV_per_nm²": -10.4, "change_of_work_function_eV": {"rev-vdW-DF2": -0.8, "r²SCAN+rVV10": -0.78, "optB88-vdW": -0.74, "BEEF-vdW": -0.59}, "change_of_moment_per_molecule_μB": {"rev-vdW-DF2": 0.0, "r²SCAN+rVV10": 0.3, "optB88-vdW": 0.0, "BEEF-vdW": 0.0}, "work_function_of_the_clean_slab_eV": {"rev-vdW-DF2": 5.23, "r²SCAN+rVV10": 5.12, "optB88-vdW": 5.24, "BEEF-vdW": 5.14}, "tilt_of_each_tail_degrees": [36], "thickness_Å": 15.5, "gauche_bonds_within_the_cell's_tails": 0, "each_molecule's_bonds_to_the_face_Å": ["O–Co 1.98, O–Co 2.01"], "packings_relaxed_with_the_potential": 80, "DFT's_other_packings_above_it_eV_per_molecule": [0.03, 0.23]}, {"molecules_per_nm²": 3.81, "area_per_molecule_Å²": 26.3, "molecules_in_the_cell": 1, "k_points": "7×10, and 5×7 in r²SCAN+rVV10", "energy_of_the_equation_per_molecule_eV": {"rev-vdW-DF2": -2.14, "r²SCAN+rVV10": -2.32, "optB88-vdW": -2.69, "BEEF-vdW": -1.45}, "energy_per_area_in_rev-vdW-DF2_eV_per_nm²": -8.1, "change_of_work_function_eV": {"rev-vdW-DF2": -0.53, "r²SCAN+rVV10": -0.58, "optB88-vdW": -0.47, "BEEF-vdW": -0.36}, "change_of_moment_per_molecule_μB": {"rev-vdW-DF2": 0.1, "r²SCAN+rVV10": 0.4, "optB88-vdW": 0.1, "BEEF-vdW": 0.1}, "work_function_of_the_clean_slab_eV": {"rev-vdW-DF2": 5.22, "r²SCAN+rVV10": 5.12, "optB88-vdW": 5.23, "BEEF-vdW": 5.14}, "tilt_of_each_tail_degrees": [51], "thickness_Å": 12.8, "gauche_bonds_within_the_cell's_tails": 0, "each_molecule's_bonds_to_the_face_Å": ["O–Co 1.99, O–Co 2.00"], "packings_relaxed_with_the_potential": 80, "DFT's_other_packings_above_it_eV_per_molecule": [0.03, 0.04]}, {"molecules_per_nm²": 3.17, "area_per_molecule_Å²": 31.5, "molecules_in_the_cell": 1, "k_points": "7×9, and 5×6 in r²SCAN+rVV10", "energy_of_the_equation_per_molecule_eV": {"rev-vdW-DF2": -2.15, "r²SCAN+rVV10": -2.22, "optB88-vdW": -2.65, "BEEF-vdW": -1.79}, "energy_per_area_in_rev-vdW-DF2_eV_per_nm²": -6.8, "change_of_work_function_eV": {"rev-vdW-DF2": -0.12, "r²SCAN+rVV10": -0.18, "optB88-vdW": -0.07, "BEEF-vdW": 0.05}, "change_of_moment_per_molecule_μB": {"rev-vdW-DF2": 0.1, "r²SCAN+rVV10": 0.6, "optB88-vdW": 0.0, "BEEF-vdW": 0.1}, "work_function_of_the_clean_slab_eV": {"rev-vdW-DF2": 5.23, "r²SCAN+rVV10": 5.11, "optB88-vdW": 5.24, "BEEF-vdW": 5.14}, "tilt_of_each_tail_degrees": [51], "thickness_Å": 12.2, "gauche_bonds_within_the_cell's_tails": 0, "each_molecule's_bonds_to_the_face_Å": ["O–Co 1.99, O–Co 2.00"], "packings_relaxed_with_the_potential": 80, "DFT's_other_packings_above_it_eV_per_molecule": [0.06, 0.07]}], "between_the_densities": {"molecules_per_nm²_with_the_lowest_energy_per_molecule": {"rev-vdW-DF2": 4.76, "r²SCAN+rVV10": 4.76, "optB88-vdW": 4.76, "BEEF-vdW": 3.17}, "one_density_is_within_0.05_eV_of_the_lowest_in_every_method": false, "energy_of_each_added_molecule_eV": {"from 3.17 to 3.81 per nm²": {"rev-vdW-DF2": -2.1, "r²SCAN+rVV10": -2.9, "optB88-vdW": -2.9, "BEEF-vdW": 0.2}, "from 3.81 to 4.76 per nm²": {"rev-vdW-DF2": -2.4, "r²SCAN+rVV10": -2.4, "optB88-vdW": -3.0, "BEEF-vdW": -1.6}}, "note": "An added molecule's energy is a small difference between two layers, which magnifies their errors several times."}, "structure_of_one_layer": {"molecules_per_nm²": 4.76, "cell_Å": [[-4.927, 0.0, 0.0], [0.0, -4.267, 0.0], [0.0, 0.0, 42.0]], "atoms_Å": ["Co -3.69 -0.71 1.00 held", "Co -2.46 -1.42 3.00 held", "Co -3.70 -0.72 5.02", "Co -2.46 -1.42 6.92", "Co -1.23 -0.71 1.00 held", "Co 0.00 -1.42 3.00 held", "Co -1.21 -0.70 5.05", "Co 0.03 -1.42 7.04", "Co -2.46 -2.84 1.00 held", "Co -1.23 -3.56 3.00 held", "Co -2.45 -2.85 5.02", "Co -1.25 -3.56 7.02", "Co 0.00 -2.84 1.00 held", "Co -3.69 -3.56 3.00 held", "Co -0.01 -2.83 5.05", "Co -3.69 -3.56 6.91", "O 0.27 -1.66 9.01", "S -0.70 -2.44 9.86", "O -1.43 -3.43 8.99", "O -1.62 -1.63 10.63", "C 0.31 -3.38 11.00", "C 0.78 -2.54 12.18", "C 1.68 -3.37 13.11", "C 2.28 -2.54 14.24", "C 3.17 -3.35 15.18", "C 3.81 -2.52 16.29", "C 4.69 -3.34 17.23", "C 5.34 -2.51 18.34", "C 6.21 -3.34 19.28", "C 6.87 -2.51 20.39", "C 7.71 -3.35 21.35", "C 8.36 -2.55 22.47", "H -0.35 -4.21 11.31", "H 1.14 -3.80 10.41", "H -0.09 -2.17 12.74", "H 1.35 -1.68 11.81", "H 2.49 -3.83 12.52", "H 1.10 -4.20 13.54", "H 2.88 -1.71 13.80", "H 1.48 -2.05 14.82", "H 3.97 -3.85 14.59", "H 2.57 -4.17 15.63", "H 3.01 -2.02 16.88", "H 4.41 -1.71 15.84", "H 5.48 -3.85 16.64", "H 4.09 -4.15 17.68", "H 5.95 -1.71 17.88", "H 4.55 -2.00 18.92", "H 7.00 -3.86 18.70", "H 5.60 -4.13 19.74", "H 7.50 -1.73 19.94", "H 6.08 -1.98 20.96", "H 7.07 -4.14 21.80", "H 8.48 -3.89 20.78", "H 7.60 -2.06 23.11", "H 8.98 -3.19 23.12", "H 9.01 -1.75 22.07"]}, "run_times": ["rev-vdW-DF2 relaxation of a molecule in VASP, with the learned potential PET-MAD-S choosing the steps, 3 runs (42 atoms): 428 to 532 s each on 32 vCPUs (AMD EPYC, Intel Xeon).", "single points of a molecule in VASP, in rev-vdW-DF2, optB88-vdW, BEEF-vdW (42 atoms): 502 s on 32 vCPUs (AMD EPYC).", "single points of a molecule in VASP, in r²SCAN+rVV10 (42 atoms): 347 s on 32 vCPUs (AMD EPYC).", "rev-vdW-DF2 relaxation of a molecule in VASP, with the learned potential PET-MAD-S choosing the steps (2 atoms): 160 s on 8 vCPUs (AMD EPYC).", "single points of a molecule in VASP, in rev-vdW-DF2, optB88-vdW, BEEF-vdW (2 atoms): 206 s on 8 vCPUs (AMD EPYC).", "single points of a molecule in VASP, in r²SCAN+rVV10 (2 atoms): 183 s on 8 vCPUs (AMD EPYC).", "search over packings with the learned potential PET-MAD-S and D3, 3 runs (57 to 65 atoms): 262 to 285 s each on 16 vCPUs (AMD EPYC).", "rev-vdW-DF2 relaxation in VASP, with the learned potential PET-MAD-S choosing the steps, 9 runs (57 to 65 atoms): 2,060 to 13,281 s each on 32 vCPUs (AMD EPYC, Intel Xeon).", "rev-vdW-DF2 relaxation in VASP, with the learned potential PET-MAD-S choosing the steps, 8 runs (16 to 24 atoms): 1,313 to 5,184 s each on 16 vCPUs (AMD EPYC, Intel Xeon).", "single points in VASP, in rev-vdW-DF2, optB88-vdW, BEEF-vdW, with spin, 10 runs (16 to 65 atoms): 2,452 to 6,185 s each on 32 vCPUs (AMD EPYC, Intel Xeon).", "single points in VASP, in r²SCAN+rVV10, with spin, 6 runs (16 to 65 atoms): 4,333 to 9,712 s each on 32 vCPUs (AMD EPYC)."]}